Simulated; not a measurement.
{"reaction": "Ti(N(CH3)2)2Cl2 + Cl → Ti(CH3NCH2)(N(CH3)2)Cl2 + HCl", "what": "Abstraction in the gas: Cl takes H from C.", "about": "One reaction of two uncharged molecules in the gas. The first is a precursor for atomic layer or chemical vapour deposition, a fragment of one or the product of its earlier exchanges, and the other a co-reactant, etchant, by-product or radical that it may meet. Such reactions run where doses overlap, and are only analogues of those on a surface. The reaction was listed by rule, so the same pair may react faster in another way, and its molecules may never have been made. Each is taken as a monomer, though some, such as BH3 and many of Al's, dimerise. Formulas show which atoms are joined, and no multiple bonds.", "method": {"program": "PySCF 2.15.1, in Gaussian basis sets with density fitting. Elements beyond Kr have scalar-relativistic core potentials, and lighter ones no relativity.", "search": "The learned potential OrbMol-v2 searched each molecule's shapes, conformers and spins. It sought the path from random guesses with the bonds half made, and by drawing the free molecules together, and followed each saddle down on both sides. Isomers of one complex are taken to interconvert freely.", "structures": "The lowest few forms of each molecule and the lowest path's saddles were relaxed in ωB97X-D3(BJ), in def2-TZVP with def2-SVP on C and H. So were that path's intermediates, and the reactants' complex and the deepest one where the potential binds them by over 34 kJ/mol, in one whole spin. That functional also gave the harmonic vibrations (by finite differences), the dipoles, the Mayer bond orders and the Hirshfeld charges, whose free atoms are spherical, spin-restricted Hartree–Fock ones.", "energies": "Single points on those structures in def2-TZVPD, with no counterpoise correction. ωB97M-V is the main method, and each molecule has the spin that is lowest in it. Open shells are unrestricted, and so is a singlet saddle, pair's complex or molecule with a partly filled d shell, where ωB97X-D3(BJ) finds that lower. Those states were tested for stability only in that functional, from which the others start. The d⁰ molecules of Cr, Ru and Os were tested too, unless a doubt says otherwise, but are taken as open shells only where all four functionals prefer that by 8 kJ/mol or more, since exact exchange favours it. Other singlet molecules are restricted and untested. r²SCAN has no exact exchange, and usually puts barriers too low. Spin–orbit coupling is left out, but for the levels of free O, OH and halogen atoms, which are from separate first-order PBE0 runs in our DFT code.", "thermal_terms": "Ideal gases at 1 bar, of rigid rotors with unscaled harmonic vibrations, each in one conformer. The entropy of modes under about 100 cm⁻¹ is damped by Grimme's formula. All the methods share these terms.", "rates": "Transition-state theory from the free reactants over each saddle, with Eckart's tunnelling. That is in series with their meeting, as hard spheres 5 Å across, and with the products' parting, by detailed balance with such a meeting (or for a single product, with its falling apart at kT/h). They're forward rates, in the limit of high pressure, with any complex in a steady state. An error of 10 kJ/mol changes one eightfold at 300 °C. The shared entropies' error can be tenfold too, and isn't in the spread."}, "known_errors": ["Against measurements on small molecules, ωB97M-V missed three of our five marks. Its reaction enthalpies are off by 7 kJ/mol on average (8%) in 27 cases with no transition metal, which passed, and by 20 (24%) in 14 with one, which missed. Its 16 rates of abstraction are off threefold on average, which passed. Its 12 other rates are off twentyfold, and their changes between like cases by 106%, which missed. The worst are its only two of transition metals: Ti(NMe2)4 with NH3 is ten million times too slow, for no known reason, and Fe(CO)4 with H2, which changes spin, 20,000 times too fast. Its 20 activation energies are off by 7 kJ/mol (42%), which missed. In that order CCSD(T), which lacks that Ti case, is off by 6%, 16%, elevenfold, eightfold and 21%. Four more cases have no calculated rate. Nearly all the rates are of silanes and germanes, and none is of Mo, W, Ru, Rh or Ir, nor of an exchange between centres, a silylation, an addition to an oxo or a transfer of O.", "In 47 random cases with a rate, most of them small, a separate search from other random starts gave one over ten times higher in 1 (2%), by 300,000 times, and over ten times lower in 2.", "DFT refines only the potential's lowest saddle for a stage, unless that fails. "], "molecules": {"Ti(N(CH3)2)2Cl2": {"spin": "singlet", "reacting_bonds": ["C–H 1.11 Å, order 0.95"], "dipole_D": 4.69, "symmetry_number": 1}, "Cl": {"spin": "doublet", "dipole_D": 0.0, "symmetry_number": 1}, "Ti(CH3NCH2)(N(CH3)2)Cl2": {"spin": "doublet", "dipole_D": 6.89, "symmetry_number": 1}, "HCl": {"spin": "singlet", "reacting_bonds": ["Cl–H 1.28 Å, order 0.99"], "charges_e": ["Cl -0.13"], "dipole_D": 1.26, "symmetry_number": 1}}, "reaction_enthalpy_at_298_K_kJ_mol": {"ωB97M-V": -125.2, "PW6B95-D3(BJ)": -112.1, "PBE0-D3(BJ)": -98.6, "r²SCAN-D4": -75.0, "range": "50.2 kJ/mol, 49% of their mean size", "signs": "agree"}, "of_which_zero_point_kJ_mol": -13.3, "reaction_entropy_at_298_K_J_mol_K": 30.5, "ωB97M-V_reaction_free_energy_at_1_bar_kJ_mol": {"100 °C": -136.2, "200 °C": -138.7, "300 °C": -141.0, "400 °C": -143.3}, "paths": [{"whole_spin": "doublet", "tries": 200, "path": "The lowest that one search found. A lower one may exist.", "another_search": "Those tries were in two searches, and the other's path is 0.1 powers of ten slower at 300 °C in ωB97M-V.", "stages": [{"no_barrier": "On the potential the free reactants can fall together into the products' complex with no barrier. ωB97X-D3(BJ) single points at 20 places on that approach, from +4 to -117 kJ/mol over those molecules in their lowest spins, show none over 4 kJ/mol, though one between two of them wouldn't show, and that functional and basis tend to bind more than ωB97M-V does."}], "lowest_complexes_found": [{"what": "the reactants' complex", "enthalpy_over_the_free_reactants_at_298_K_kJ_mol": {"ωB97M-V": -157.0, "PW6B95-D3(BJ)": -164.2, "PBE0-D3(BJ)": -165.1, "r²SCAN-D4": -179.6, "range": "22.6 kJ/mol, 14% of their mean size", "signs": "agree"}, "entropy_at_298_K_J_mol_K": -113.4, "parting": ["C–H 1.10 Å, order 0.94"], "forming": ["Cl–H 2.94 Å, order 0.00"], "other_bonds_between_the_two": ["Ti–Cl 2.29 Å, order 0.97"], "charge_on_the_first_reactants_atoms_e": 0.23, "spin_on_them": 0.93}]}], "rates": {"no_saddle": "The methods enter only by the reaction's free energy, so their agreement says nothing of the rate's error.", "°C": [100, 200, 300, 400], "log10_rate_constant_cm3_per_molecule_and_s": {"hard spheres": [-9.4, -9.3, -9.3, -9.3]}, "ωB97M-V_log10_chance_per_collision": [0.0, 0.0, 0.0, 0.0], "ωB97M-V_limited_at_300_°C_by": "the reactants' meeting, so this is only a ceiling, and the need to line up can make the real rate far lower"}, "run_times": ["search over shapes, conformers and spins, with the learned potential OrbMol-v2, 3 runs (2 to 21 atoms): 10 to 111 s each on 4 vCPUs (AMD EPYC).", "ωB97X-D3(BJ) relaxations and vibrations, and single points in four functionals, in PySCF, 2 runs (20 to 21 atoms): 2,539 to 4,283 s each on 8 vCPUs (AMD EPYC).", "ωB97X-D3(BJ) relaxations and vibrations, and single points in four functionals, in PySCF, 2 runs (1 to 2 atoms): 4 to 8 s each on 4 vCPUs (AMD EPYC).", "search for a reaction's path, with the learned potential OrbMol-v2, 2 runs (22 atoms): 801 to 1,255 s each on 16 vCPUs (AMD EPYC).", "ωB97X-D3(BJ) saddle search and vibrations, and single points in four functionals, in PySCF (22 atoms): 2,630 s on 16 vCPUs (AMD EPYC).", "ωB97X-D3(BJ) relaxation of a complex, its vibrations, and single points in four functionals, in PySCF, 2 runs (22 atoms): 4,058 to 4,647 s each on 16 vCPUs (AMD EPYC).", "ωB97X-D3(BJ) single points along a path, in PySCF (22 atoms): 2,010 s on 16 vCPUs (AMD EPYC)."]}